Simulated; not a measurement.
{"film": "amorphous In–Ga oxide (In:Ga = 2:1)", "defect": "an added O₂ molecule", "series": "O₂ molecules in amorphous In–Ga oxide (In:Ga = 2:1), from site to site", "method": "Plane-wave PAW DFT in our DFT code, at the one k-point (¼, ¼, ¼) and at the film's own fixed lattice. r²SCAN found the structures, with the middle of a smooth cutoff at 330 eV in the searches and then at 540 eV. HSE06, DD-PBE0 and HISS are single points at those structures, at 510 eV. DD-PBE0 has 1/ε∞ = 0.259 of exact exchange, by the film's calculated ε∞, and HISS is a double range-separated hybrid. An even number of electrons was relaxed without spin, and then tested for a lower magnetic state in r²SCAN, but not in the hybrids. \"HSE06, relaxed\" is no single point, but has each structure converged again in HSE06. At each charge DFT relaxed starting structures about the site. Where a first round of those gave a form of the wanted sort, with an even number of electrons, a learned potential proposed more. The lowest form of that sort was taken, which needn't be the lowest in the cell. Where hops were searched, it then settled, step by step, into any lower minimum that it reaches with its charge kept, either over less than 0.2 eV or, if that minimum is no hop away, by a way no higher than its lowest hop. The film wasn't annealed about it. The two added O stay bonded: as a molecule at 0, a superoxide at −1 and a peroxide at −2. Unlike other even forms, the molecule was relaxed with spin, as a triplet, and has to keep at least 1.4 of its spin of 2 on its own atoms. Two separate added O may lie lower, and so may the charge −4, as two oxide ions. The first starts lay within about 3.5 Å of the chosen O, and were followed wherever they relaxed to. No dispersion correction was added, which would lower a molecule's energy in the film. Its turning and rattling are treated as harmonic vibrations, which is crude in a wide void. A hop moves the defect by over 1.5 Å, or changes which anions are bonded to each other. It keeps its charge all the way, and in r²SCAN has a barrier back of at least 0.15 eV. Ways on which the charge leaves for a band weren't aimed at, and don't count. A hop may only cross the void that it's in, and leaving that can take several times as much, so the lowest doesn't show how mobile it is. It starts beside its cell's widest void, so the barriers to leaving that are probably higher than those between narrower places. Only the triplet's moves to other voids were aimed at, and at most sites only to those in which the molecule has at least 1.6 of its spin. That shuts out narrow voids, and any where it shares its spin with the film's O. A way counts if it keeps 1.4 at every minimum, though it may have less at a saddle. Splitting, or bonding to the film's O as a singlet, may be easier. A hop's barrier is r²SCAN's highest saddle over the start, with no zero-point energy or correction for images. Where it has several, those within 0.1 eV of that one were tested too, and some lower ones, as where its prefactor is large. Its rate adds the waiting time over any of them that lengthens the wait by a quarter or more in some method. An untested one may still be the slowest. A rate is along that one way, and counts no time in any minimum but the start. A hop's end may fall further. A single hop may be undone, so these aren't the activation energies of diffusion. Climbing-image nudged elastic bands (NEBs) ran towards the likeliest neighbouring minima. A saddle was sought at each hump, and any that converged was relaxed down both sides, until saddles, or NEBs with no hump, joined the two ends, or a few rounds had run. The lowest hops found are given, with each sort of end in turn. Rates are from harmonic transition-state theory with quantum modes and no thermal expansion, times Skodje and Truhlar's tunnelling factor for a parabolic barrier. A prefactor is one saddle's rate divided by exp(−barrier/kT), so it includes the zero-point energy, which the barrier leaves out. Every method's rate has r²SCAN's prefactor, in which any other mode within 15 cm⁻¹ of zero counts as 15. The modes are the whole cell's, at the lower cutoff. Structures and charges are r²SCAN's. A way that was still unjoined after a few rounds of NEBs was dropped, unless those put it under every joined hop, in which case more were run. In, Ga and Zn count as bonded to O, F or N within 2.65, 2.35 and 2.5 Å, and to Cl within 0.35 more. Two anions are bonded within 2.1 Å, or 2.3 with Cl. A metal's count of O leaves out an added O₂. Its bond to O is broken or made if it passes that length by 0.15 Å on both sides.", "film's_making": "The film is modelled by 8 cubic, periodic and stoichiometric cells of 180 atoms, with no surface and no hydrogen of their own. A learned potential cooled each from a melt, at 10 K/ps from 1,900 to 700 K, at no pressure. r²SCAN relaxed the cells to zero pressure, though a cube keeps a shear stress of about 1 GPa, and aged them: it put a vacancy (neutral, and +2) or a proton at each O, or a hydride beside each metal atom, relaxed, undid that and relaxed again, and kept any form that was over 0.04 eV lower with no O–O or metal–metal bond. A wider search can still find lower ones. A sputtered or ALD film isn't made so, and its structure may differ.", "known_errors": "At 14 sites of seven such defects in two compositions, r²SCAN's search was repeated with about twice the starts and paths. Two, of F and Cl in an O's place, found lower starts and hadn't ended. Of the others' 14 lowest barriers, eight stayed within 0.05 eV, and six fell, by 3 to 23%, so a lower hop is often missed. Converged again in cells four times as large, in r²SCAN at the lower cutoff, 13 barriers moved by 0.06 eV (root mean square; 4% of their mean), and one of them by about 20%. Another, which moves 26 atoms, didn't converge there. At the same structures, 94 r²SCAN barriers, none of them O₂'s, differed in VASP by 0.05 eV (root mean square; 4% of their mean), and the oxide ion's by 9%. Against the RPA at the same structures, 131 barriers of F, Cl, N₂ and the oxide ion differed by 8% in r²SCAN, 4% in HSE06, 5% in DD-PBE0 and 14% in HISS (root mean squares, over their mean of 1.3 eV). These defects' prefactors weren't tested, and nor was the harmonic approximation.", "lab_check": "We know of no measured barrier or rate that is surely this defect's, so these values are unchecked.", "cell": {"atoms": "In48 Ga24 O108", "side_Å": 13.19, "film's_density_g/cm³": 6.44}, "site": "cell 4, site 137, an O that was chosen beside its cell's widest void", "charges": [{"charge": "0", "start": {"it_is": "a triplet O₂ molecule", "bonds": ["O–O at 1.227 Å"], "its_anions": [{"atom": "O", "its_metals_(and_how_many_O_each_has)": "In at 2.40 Å (5 O)", "Bader_charge_e": -0.13, "spin": 0.78}, {"atom": "O", "its_metals_(and_how_many_O_each_has)": "In at 2.63 Å (6 O)", "Bader_charge_e": -0.11, "spin": 0.87}]}, "other_charges'_lowest_forms,_with_electrons_at_the_conduction_edge": {"−1": {"away_Å": 0.4, "over_this_start,_with_that_move_but_no_barrier_eV": {"r²SCAN": -0.98, "HSE06": -1.32, "DD-PBE0": -1.68, "HISS": -1.96}}, "−2": {"away_Å": 0.5, "over_this_start,_with_that_move_but_no_barrier_eV": {"r²SCAN": -1.2, "HSE06": -1.57, "DD-PBE0": -2.25, "HISS": -2.5}}}, "search": "12 relaxations at neighbouring places, 3 NEBs and 4 saddles, some of which may be the same", "hops": "None with a converged saddle, and its charge and spin kept all the way, was found within about 3.5 eV, which doesn't show that there is none.", "notes": ["r²SCAN's search found a way at about 0.51 eV on which its charge or spin doesn't stay in place, and which isn't counted.", "In r²SCAN, HSE06, DD-PBE0 and HISS, another charge's lowest form lies under this one, so it may sooner change its charge in a film that has free electrons. Doing so in place may take more."]}], "note_on_the_runs": "A run of rough relaxations has up to four, with the time of all and the steps of the longest.", "run_times": ["rough r²SCAN relaxations of a search, in our DFT code, 3 runs (182 atoms): 860 to 1,717 s each on 8 vCPUs (AMD EPYC, Intel Xeon).", "rough r²SCAN bands, with their saddles and descents, in our DFT code, 3 runs (182 atoms): 3,403 to 5,798 s each on 8 vCPUs (AMD EPYC)."]}